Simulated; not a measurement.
{"material": "Pm-3n V₃Sb(111) on P-3m1 La₂O₂S(0001)", "family": "metals on semiconductors and insulators", "design": {"substrate": "La2O2S", "film": "V3Sb", "fit": 1}, "method": "One abrupt interface between two stoichiometric slabs in vacuum, at 0 K, with the film strained to the substrate. Indices are on the axes of each space group's standard setting. Each crystal was relaxed beforehand in r²SCAN+rVV10 in VASP. The learned potential PET-MAD ranked its faces and endings, and with D3 chose the arrangement, and but for magnetic metals and some other magnets set the film's thinning and inner displacements and each slab's far face, which DFT holds as they are. r²SCAN+rVV10 in our DFT code (PAW, 480 eV, dipole correction) relaxed up to 6 Å on each side of the interface, and the same atoms of each slab alone, for up to three pairs of endings. The values are those of the pair with the highest work of separation less the cost of its two cuts, which is the potential's less what the bare slabs gain in DFT. Band edges are those of the unstrained bulk crystals in HSE06, plus any spin–orbit shift from r²SCAN in VASP, lined up by the atoms' potentials in each slab's middle, and followed to the interface along any field there.", "check_against_measurements": {"summary": "The barriers were compared with published measurements on 249 pairs, whatever face was measured and with a pair's two barriers related by its measured gap, and were 0.45 eV off for electrons and 0.53 for holes (root mean square), with the largest misses on wide gaps. Their differences between two substrates under one metal beat predicting none, though for electrons only narrowly without the gaps of over 5 eV, but those between two metals on one substrate didn't: they were 0.44 eV off against 0.38, though 70% of those measured at 0.2 eV or more had the right sign. The works were compared with those of 62 pairs, mostly from liquid drops on ceramics or glass and then raised by 28% (the median by which the solid metals' calculated surface energies exceed their liquids' measured surface tensions), and were 0.76 J/m² too high on average, most of all on nitrides, SiC and diamond, and their differences were worse than predicting none (1.04 against 0.54 J/m²). The dipole is unchecked. Where two metals' barriers were calculated to differ by 0.65 eV or more, the measured difference was typically a third of that, so a ranking of metals is the calculation's, and may not hold in real contacts. The 25 electron barriers that were calculated at 0.6 eV or less, with 1.5 eV or more for holes, were 0.5 eV too low on average. About a fifth of the library was added after this comparison: most of its magnets, ordered alloys and semimetals, every crystal of over 24 atoms, and those with Pr, Nd or a noble gas. Eleven electron barriers with those metals, seven of them Cr's, were then 0.77 eV off, or 0.43 without Cr on BN, which was 2.2 eV too low. Three more were stopped unfinished.", "properties": {"electron barrier": {"bar": "missed, with an error in a change of substrate of 0.63 eV, against a bar of 0.40 and 1.31 for predicting no change", "least_change_taken_as_resolved": "0.65 eV"}, "hole barrier": {"bar": "missed, with an error in a change of substrate of 0.80 eV, against a bar of 0.40 and 1.71 for predicting no change", "least_change_taken_as_resolved": "0.8 eV"}}, "failed": {"a barrier's change between two metals on one substrate": "an error of 0.44 eV, against a bar of 0.40 and 0.38 for predicting no change", "work of separation": "an error in a change of 1.04 J/m², against a bar of 0.45 and 0.54 for predicting no change"}}, "known_limit": "Against measurements of liquid metals on crystals with a gap, this method's works of separation did worse than predicting no change. They are those of ideal, clean faces, and can be many times the measured ones, above all on diamond, SiC and nitrides.", "warnings": ["Nothing tests how far the two crystals would react in time, or whether this interface could be grown. Other faces, endings or oxygen contents can give very different values."], "substrate": {"formula": "La2O2S", "space_group": "P-3m1", "lattice_lengths_A": [4.042, 4.042, 6.931], "face": "(0001)", "cells_in_the_ending": 1, "outer_planes_before_relaxing": "O, La at 0.6 Å, S at 2.6 Å", "on_the_relaxed_bare_face": "each element's outermost atom lies at a depth of 0.0 Å for O, 0.6 Å for La and 2.5 Å for S", "hse06_gap_eV": 4.08, "r2scan_rvv10_gap_without_spin_orbit_coupling_eV": 3.34, "spin_orbit_coupling_included": true, "bare_ionisation_energy_eV": 5.58, "bare_electron_affinity_eV": 1.49}, "film": {"formula": "V3Sb", "space_group": "Pm-3n", "lattice_lengths_A": [4.899, 4.899, 4.899], "face": "(111)", "cells_in_the_ending": 1, "outer_planes_before_relaxing": "V₃, Sb at 0.7 Å, V₃ at 1.4 Å, Sb at 2.1 Å", "on_the_relaxed_bare_face": "each element's outermost atom lies at a depth of 0.0 Å for V and 0.3 Å for Sb", "note": "The lattice lengths are the unstrained crystal's, and the bare levels the strained film's.", "bare_work_function_eV": 3.91}, "fit": "1 cell of V₃Sb(111) on 3 of La₂O₂S(0001), with [10-1] along [1-100], in 42.5 Å² and 81 atoms; the film is strained by +1.1% and +1.1% in the plane and −0.7% along its normal", "values": {"electron_barrier_eV": 0.8, "hole_barrier_eV": 3.28, "work_of_separation_J_per_m2": 2.56, "shortest_distance_across_A": 1.92, "interface_dipole_eV": 1.61}, "standard_errors": {}, "definitions": {"electron_barrier_eV": "The substrate's conduction edge less the Fermi level.", "hole_barrier_eV": "The Fermi level less the substrate's valence edge.", "work_of_separation_J_per_m2": "The energy to part the interface into two relaxed slabs, with the film still strained.", "shortest_distance_across_A": "The shortest distance between an atom of the substrate and one of the film.", "interface_dipole_eV": "How far joining raises the film's levels against the substrate's, from where a common vacuum level puts them."}, "search": ["the learned potential PET-MAD, with D3's dispersion, relaxed 32 placings of 2 pairs of endings, and has a work of separation of 2.93 J/m² for this one", "La₂O₂S ends, before relaxing and in one cell of its face, in O, La at 0.6 Å, S at 2.6 Å", "V₃Sb ends, before relaxing and in one cell of its face, in V₃, Sb at 0.7 Å, V₃ at 1.4 Å, Sb at 2.1 Å"], "other_endings": ["in the same DFT with V₃Sb ending in Sb, V₃ at 0.7 Å, Sb at 1.4 Å, V₃ at 2.1 Å, which ranks 0.56 J/m² behind: electron barrier 0.91 eV, hole barrier 3.17 eV, dipole +2.00 eV and work of separation 2.01 J/m², with a bare work function of 4.40 eV for V₃Sb and V–O nearest across (its joined cell's furthest atom, of Sb, moved 0.33 Å)"], "bonding": "shortest distance across 1.92 Å (V–O, the film's atom first); contacts within 1.17 times their covalent radii and 0.7 Å of both atoms' shortest: V–O 7.1 per nm² at 1.92 Å, Sb–La 2.4 per nm² at 3.18 Å, V–La 7.1 per nm² at 3.79–3.80 Å", "structure": {"cell_A": [[0.0, 7.002, 0.0], [-6.064, -3.501, 0.0], [0.0, 0.0, 46.08]], "symbols": "O La S La O O La S La O O La S La O O La S La O O La S La O O La S La O O La S La O O La S La O O La S La O Sb V V V Sb V V V Sb V V V Sb V V V Sb V V V Sb V V V Sb V V V Sb V V V Sb V V V", "substrate_atoms": 45, "positions_from_the_learned_potential_A": [[-4.05, 2.33, 6.7], [-2.03, 1.16, 7.27], [-4.05, 0.0, 9.23], [-4.05, 2.33, 11.19], [-2.02, 1.17, 11.82], [-4.04, 2.33, 13.6], [-2.02, 1.17, 14.24], [-4.04, -0.0, 16.18], [-4.04, 2.33, 18.12], [-2.02, 1.17, 18.76], [-4.04, 2.33, 20.54], [-2.03, 1.16, 21.13], [-3.94, 0.03, 23.15], [-4.04, 2.33, 25.05], [-1.94, 1.24, 25.71], [-0.01, 2.33, 6.7], [-4.05, -2.34, 7.27], [-0.0, 0.0, 9.23], [-0.01, 2.33, 11.19], [-4.04, -2.33, 11.82], [-0.0, 2.33, 13.6], [-4.04, -2.33, 14.24], [0.0, 0.0, 16.18], [-0.0, 2.33, 18.12], [-4.04, -2.33, 18.76], [-0.0, 2.33, 20.54], [-4.04, 4.67, 21.13], [-0.03, 6.89, 23.14], [-0.0, 2.33, 24.67], [-4.15, -2.31, 25.71], [-2.03, 5.83, 6.7], [-0.01, 4.66, 7.27], [-2.03, 3.5, 9.23], [-2.03, -1.17, 11.19], [-0.0, 4.67, 11.82], [-2.02, 5.83, 13.6], [-0.0, 4.67, 14.24], [-2.02, 3.5, 16.18], [-2.02, 5.83, 18.12], [-0.0, 4.67, 18.76], [-2.02, 5.83, 20.54], [-0.0, 4.68, 21.14], [-2.11, 3.58, 23.14], [-2.02, 5.83, 25.38], [-6.04, 1.06, 25.7], [-2.02, 5.83, 39.38], [-5.45, 1.52, 38.46], [-4.02, 3.95, 38.46], [-2.63, 1.5, 38.45], [-6.06, -1.18, 38.04], [-0.43, 6.63, 37.25], [-2.12, 4.04, 37.25], [-3.52, -0.21, 37.25], [-4.04, 2.32, 36.35], [-1.5, 1.45, 35.84], [-6.06, 0.55, 35.84], [-4.56, -2.05, 35.84], [-2.02, 5.82, 35.13], [-2.48, 3.21, 34.38], [-4.05, 0.52, 34.39], [-5.6, 3.22, 34.38], [-6.06, -1.18, 33.72], [-3.55, 4.94, 33.02], [-2.02, 0.58, 33.02], [-0.49, 4.94, 33.02], [-4.04, 2.32, 32.31], [-4.51, -0.3, 31.64], [-0.0, 0.54, 31.64], [-1.54, 3.21, 31.64], [-2.02, 5.82, 30.93], [-5.6, 1.44, 30.23], [-4.03, 4.11, 30.23], [-2.5, 1.41, 30.22], [-6.06, -1.18, 29.63], [-0.58, -0.24, 28.79], [-1.91, 4.11, 28.77], [-3.57, -0.41, 28.79], [-4.04, 2.32, 28.21], [-1.42, 1.64, 27.45], [-5.97, 0.41, 27.46], [-4.76, -2.07, 27.45]], "relaxed_positions_A": [[-4.05, 2.33, 6.7], [-2.03, 1.16, 7.27], [-4.05, 0.0, 9.23], [-4.05, 2.33, 11.19], [-2.02, 1.17, 11.82], [-4.04, 2.33, 13.6], [-2.02, 1.17, 14.24], [-4.04, 0.0, 16.18], [-4.04, 2.33, 18.12], [-2.02, 1.17, 18.76], [-4.04, 2.33, 20.54], [-2.02, 1.16, 21.17], [-3.95, 0.03, 23.13], [-4.04, 2.33, 25.07], [-1.95, 1.25, 25.72], [-0.01, 2.33, 6.7], [-4.05, -2.34, 7.27], [-0.0, 0.0, 9.23], [-0.01, 2.33, 11.19], [-4.04, -2.33, 11.82], [0.0, 2.33, 13.6], [-4.04, -2.33, 14.24], [0.0, 0.0, 16.18], [0.0, 2.33, 18.12], [-4.04, -2.33, 18.76], [0.0, 2.33, 20.54], [-4.04, 4.67, 21.17], [-0.02, 6.91, 23.13], [0.0, 2.33, 24.72], [-4.15, -2.32, 25.72], [-2.03, 5.83, 6.7], [-0.01, 4.66, 7.27], [-2.03, 3.5, 9.23], [-2.03, -1.17, 11.19], [0.0, 4.67, 11.82], [-2.02, 5.83, 13.6], [0.0, 4.67, 14.24], [-2.02, 3.5, 16.18], [-2.02, 5.83, 18.12], [0.0, 4.67, 18.76], [-2.02, 5.83, 20.54], [-0.0, 4.67, 21.17], [-2.09, 3.56, 23.13], [-2.02, 5.83, 25.47], [-6.02, 1.06, 25.72], [-2.02, 5.84, 39.43], [-5.45, 1.53, 38.5], [-4.02, 3.96, 38.5], [-2.63, 1.51, 38.5], [-6.06, -1.17, 38.09], [-0.43, 6.64, 37.29], [-2.12, 4.05, 37.3], [-3.52, -0.2, 37.29], [-4.04, 2.33, 36.39], [-1.5, 1.46, 35.89], [-6.06, 0.56, 35.88], [-4.56, -2.04, 35.88], [-2.02, 5.83, 35.18], [-2.48, 3.22, 34.43], [-4.05, 0.53, 34.43], [-5.6, 3.23, 34.43], [-6.06, -1.17, 33.77], [-3.55, 4.95, 33.07], [-2.02, 0.59, 33.07], [-0.49, 4.95, 33.07], [-4.04, 2.33, 32.35], [-4.51, -0.27, 31.68], [0.01, 0.53, 31.68], [-1.56, 3.22, 31.69], [-2.02, 5.83, 30.98], [-5.6, 1.45, 30.25], [-4.03, 4.13, 30.25], [-2.49, 1.42, 30.25], [-6.06, -1.17, 29.7], [-0.59, -0.2, 28.85], [-1.89, 4.11, 28.84], [-3.58, -0.41, 28.85], [-4.04, 2.33, 28.25], [-1.43, 1.68, 27.51], [-5.92, 0.41, 27.52], [-4.78, -2.09, 27.52]], "largest_force_eV_per_A": 0.071}, "run_times": ["structure search with the learned potential PET-MAD and D3 (81 atoms): 116 s on 16 vCPUs (Intel Xeon).", "r²SCAN+rVV10 potentials and edges of a bulk crystal in our DFT code (5 atoms): 5 s on 16 vCPUs (AMD EPYC).", "HSE06 band edges of a bulk crystal in our DFT code (5 atoms): 8 s on 16 vCPUs (AMD EPYC).", "r²SCAN+rVV10 relaxation of a slab in our DFT code, 5 runs (36 to 81 atoms): 66 to 922 s each on 16 vCPUs (AMD EPYC).", "r²SCAN+rVV10 single point of a slab in our DFT code, 5 runs (36 to 81 atoms): 77 to 445 s each on 16 vCPUs (Intel Xeon)."]}